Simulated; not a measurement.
{"formula": "MgMnSb", "space_group": "Pnma", "property": "magnetocrystalline anisotropy and orbital moments", "method": {"name": "r²SCAN with spin–orbit coupling, in the projected form, by second variation, summed by tetrahedra, without the spins' canting", "program": "dft", "known_error": "On 20 ferromagnetic metals in our tests, given their measured structures and orders, it had the measured easy direction for 16 and the anisotropy constant within a factor of two for 10, but another order can reverse its sign. r²SCAN has no unique form for spins that can tilt. On 60 random magnets with small cells, in the DFT code but with smearing, older PAW data and coarser k-meshes, the spin–orbit part in its multicollinear form, which we trust less, differed from the projected form's by a median of 21%, and had the other sign for 6."}, "notes": ["The anisotropy is for 0 K, and includes the dipolar energy. We haven't tested the orbital moments against measurements.", "The remaining notes are on the crystal's structure and ground state.", "r²SCAN can give a metal moments that are too large, or that the real one lacks, and can choose the wrong order.", "r²SCAN's large moments on Mn made several metals' volumes over 5% too large in our tests."], "values": {"anisotropy_constant_MJ_per_m3": 0.085, "anisotropy_energy_meV_per_magnetic_atom": 0.033, "easy_axis": "a", "hard_axis": "b", "direction_is_clear_of_the_k_point_error": false, "orbital_moments_μB": {"spins along a": {"Mn": 0.028}, "spins along c": {"Mn": 0.032}}}, "structure": {"cell": {"a": 7.547, "b": 4.299, "c": 7.773}, "sites": [["Mg", "4c", 0.0234, 0.25, 0.1938], ["Mn", "4c", 0.1118, 0.25, 0.5583], ["Sb", "4c", 0.2421, 0.25, 0.8878]], "relaxed_in": "r²SCAN", "starting_structure": "a guess, made by putting other elements into a known structure and scaling its cell"}, "ground_state": {"method": "r²SCAN", "program": "dft", "energy_above_hull_meV_per_atom": 62, "magnetic_order": "antiferromagnetic"}, "notes_on_the_results": {"notes": ["In the calculated order, spins are parallel out to 4.30 Å, and opposed in all of the Mn–Mn pairs at 4.81 Å and in all at 4.91 Å. The real crystal's pattern can be another.", "Spin–orbit coupling is added to the collinear state by second variation. In r²SCAN the spin moments within atomic spheres are Mg ±0.07, Mn ±3.83 μB.", "The easiest direction comes out as a. Spins along c cost 0.0335 meV per magnetic atom more, and along b, the hardest, 0.1988. The barrier between the first two is K = 0.085 MJ/m³, to within about 0.048 from the k-points and how they are summed. K is too near its error, so which direction is easier isn't settled.", "In meV per magnetic atom, the energy along c less that along a is made of +0.026 from spin–orbit coupling in second variation with smearing, −0.038 from removing the smearing and +0.046 from the dipolar fields between the atoms (without a sample's shape). Half the change in each element's spin–orbit energy is Mg −0.001, Mn −0.002, Sb +0.037. That splits what two elements cause together equally between them, and would add up to the first part if second order were exact. The shares leave out what removing the smearing adds, so they are at best a rough guide to which element causes the anisotropy.", "Orbital moments are means over a site's atoms, projected on orthogonalised (Löwdin) atomic orbitals, in second variation, and positive where parallel to the atom's spin.", "The dipolar part is summed over the spin density of the run without spin–orbit coupling. It leaves out each atom's field on itself, taking an atom to be all the points that lie nearest to it. With touching spheres as the atoms, it would be +0.047 meV per magnetic atom, in place of +0.046.", "In its projected form, r²SCAN sees the spin density only along the direction that is being tested, so a tilt of the spins away from that direction has no exchange field. Symmetry lets the spins cant when they lie along some of these directions. The projected form leaves out the energy of that canting, which can exceed the whole anisotropy, and reverse its sign.", "The finest k-mesh has 1,800 points. The directions' energies are summed on it by tetrahedra, which have no smearing but converge more slowly with the k-mesh. The density, the spin and orbital moments and the elements' shares have a Gaussian smearing of 0.1 eV. The PAW data and the cutoff, of 528 eV, are the defaults of the DFT code."]}, "run_times": {"this_property": ["r²SCAN single point (12 atoms, 225 k-points, spin-polarised): 62 s on 8 vCPUs (Intel Xeon).", "NumPy and SciPy, dipolar sum over the spin density: 8 s on 8 vCPUs (Intel Xeon).", "r²SCAN single point with force-theorem magnetic anisotropy, continued from the converged state (12 atoms, 225 k-points, 1,800-point k-mesh for the non-self-consistent bands, spin-polarised): 10 min on 8 vCPUs (Intel Xeon).", "Together these used 89 vCPU-minutes."]}}